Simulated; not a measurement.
{"material": "P6₃/mmc Zr₂InN(0001) on Imma Zn₂SnO₄(010) [spinel (110)]", "family": "metals on semiconductors and insulators", "design": {"substrate": "Zn2SnO4", "film": "Zr2InN", "fit": 1}, "method": "One abrupt interface between two stoichiometric slabs in vacuum, at 0 K, with the film strained to the substrate. Indices are on the axes of each space group's standard setting. Each crystal was relaxed beforehand in r²SCAN+rVV10 in VASP. The learned potential PET-MAD ranked its faces and endings, and with D3 chose the arrangement, and but for magnetic metals and some other magnets set the film's thinning and inner displacements and each slab's far face, which DFT holds as they are. r²SCAN+rVV10 in our DFT code (PAW, 480 eV, dipole correction) relaxed up to 6 Å on each side of the interface, and the same atoms of each slab alone, for up to three pairs of endings. The values are those of the pair with the highest work of separation less the cost of its two cuts, which is the potential's less what the bare slabs gain in DFT. Band edges are those of the unstrained bulk crystals in HSE06, plus any spin–orbit shift from r²SCAN in VASP, lined up by the atoms' potentials in each slab's middle, and followed to the interface along any field there.", "check_against_measurements": {"summary": "The barriers were compared with published measurements on 249 pairs, whatever face was measured and with a pair's two barriers related by its measured gap, and were 0.45 eV off for electrons and 0.53 for holes (root mean square), with the largest misses on wide gaps. Their differences between two substrates under one metal beat predicting none, though for electrons only narrowly without the gaps of over 5 eV, but those between two metals on one substrate didn't: they were 0.44 eV off against 0.38, though 70% of those measured at 0.2 eV or more had the right sign. The works were compared with those of 62 pairs, mostly from liquid drops on ceramics or glass and then raised by 28% (the median by which the solid metals' calculated surface energies exceed their liquids' measured surface tensions), and were 0.76 J/m² too high on average, most of all on nitrides, SiC and diamond, and their differences were worse than predicting none (1.04 against 0.54 J/m²). The dipole is unchecked. Where two metals' barriers were calculated to differ by 0.65 eV or more, the measured difference was typically a third of that, so a ranking of metals is the calculation's, and may not hold in real contacts. The 25 electron barriers that were calculated at 0.6 eV or less, with 1.5 eV or more for holes, were 0.5 eV too low on average. About a fifth of the library was added after this comparison: most of its magnets, ordered alloys and semimetals, every crystal of over 24 atoms, and those with Pr, Nd or a noble gas. Eleven electron barriers with those metals, seven of them Cr's, were then 0.77 eV off, or 0.43 without Cr on BN, which was 2.2 eV too low. Three more were stopped unfinished.", "properties": {"electron barrier": {"bar": "missed, with an error in a change of substrate of 0.63 eV, against a bar of 0.40 and 1.31 for predicting no change", "least_change_taken_as_resolved": "0.65 eV"}, "hole barrier": {"bar": "missed, with an error in a change of substrate of 0.80 eV, against a bar of 0.40 and 1.71 for predicting no change", "least_change_taken_as_resolved": "0.8 eV"}}, "failed": {"a barrier's change between two metals on one substrate": "an error of 0.44 eV, against a bar of 0.40 and 0.38 for predicting no change", "work of separation": "an error in a change of 1.04 J/m², against a bar of 0.45 and 0.54 for predicting no change"}}, "warnings": ["Zn₂SnO₄ is a small ordered cell, which stands for a crystal whose mixed atoms are usually disordered. Its gap and band edges may differ from a random one's by a few tenths of an eV.", "Nothing tests whether the two crystals would react, or whether this interface could be grown. Other faces, endings or oxygen contents can give very different values."], "caution": "Some of these results are doubtful; see the notes after them.", "substrate": {"formula": "Zn2SnO4", "space_group": "Imma", "lattice_lengths_A": [5.984, 6.236, 8.66], "face": "(010)", "cells_in_the_ending": 1, "outer_planes_before_relaxing": "Sn₂O₄, Zn₄O₄ at 1.7 Å", "hse06_gap_eV": 2.82, "r2scan_rvv10_gap_without_spin_orbit_coupling_eV": 1.53, "spin_orbit_coupling_included": true, "bare_ionisation_energy_eV": 7.07, "bare_electron_affinity_eV": 4.26}, "film": {"formula": "Zr2InN", "space_group": "P6_3/mmc", "lattice_lengths_A": [3.285, 3.285, 14.876], "face": "(0001)", "cells_in_the_ending": 1, "outer_planes_before_relaxing": "Zr, N at 1.3 Å, Zr at 2.5 Å", "note": "The lattice lengths are the unstrained crystal's, and the bare levels the strained film's.", "bare_work_function_eV": 4.58}, "fit": "11 cells of Zr₂InN(0001) on 2 of Zn₂SnO₄(010), with [5-4-10] along [001], in 103.6 Å² and 312 atoms; the film is strained by +3.2% and −2.3% in the plane and −0.3% along its normal", "values": {"electron_barrier_eV": -0.15, "hole_barrier_eV": 2.97, "work_of_separation_J_per_m2": 4.99, "shortest_distance_across_A": 1.98, "interface_dipole_eV": 0.47}, "standard_errors": {"electron_barrier_eV": 0.2, "hole_barrier_eV": 0.2, "interface_dipole_eV": 0.2}, "definitions": {"electron_barrier_eV": "The substrate's conduction edge less the Fermi level.", "hole_barrier_eV": "The Fermi level less the substrate's valence edge.", "work_of_separation_J_per_m2": "The energy to part the interface into two relaxed slabs, with the film still strained.", "shortest_distance_across_A": "The shortest distance between an atom of the substrate and one of the film.", "interface_dipole_eV": "How far joining raises the film's levels against the substrate's, from where a common vacuum level puts them.", "standard_errors": "Rough allowances for tied endings, a field in a slab, charge in r²SCAN's bands or a semimetal's gap on the k-mesh. They aren't statistical, and leave out the method's own error."}, "search": ["the learned potential PET-MAD, with D3's dispersion, relaxed 32 placings of 4 pairs of endings, and has a work of separation of 4.83 J/m² for this one", "Zn₂SnO₄ ends, before relaxing and in one cell of its face, in Sn₂O₄, Zn₄O₄ at 1.7 Å", "Zr₂InN ends, before relaxing and in one cell of its face, in Zr, N at 1.3 Å, Zr at 2.5 Å", "Zn₂SnO₄'s indices are on its ordered cell's axes, and its (010) is the (110) face of its parent spinel"], "other_endings": ["in the same DFT with Zn₂SnO₄ ending in Zn₄O₄, Sn₂O₄ at 1.6 Å, which ranks 1.38 J/m² behind: electron barrier −0.18 eV, hole barrier 2.99 eV, dipole +0.43 eV and work of separation 3.62 J/m² (its joined cell's furthest atom, of O, moved 1.50 Å; less sure, for charge in r²SCAN's own bands, a negative barrier and a rearranged joined cell)"], "bonding": "shortest distance across 1.98 Å (Zr–O, the film's atom first); contacts within 1.17 times their covalent radii and 0.7 Å of both atoms' shortest: Zr–O 19.3 per nm² at 1.98–2.24 Å, Zr–Sn 1.0 per nm² at 2.80 Å", "structure": {"cell_A": [[0.0, 8.66, 0.0], [-11.969, 0.0, 0.0], [0.0, 0.0, 51.84]], "symbols": "Zn Zn Zn Zn O O O O O O Sn Sn O O Zn Zn Zn Zn O O O O O O Sn Sn O O Zn Zn Zn Zn O O O O O O Sn Sn O O Zn Zn Zn Zn O O O O O O Sn Sn O O Zn Zn Zn Zn O O O O O O Sn Sn O O Zn Zn Zn Zn O O O O O O Sn Sn O O Zn Zn Zn Zn O O O O O O Sn Sn O O Zn Zn Zn Zn O O O O O O Sn Sn O O Zn Zn Zn Zn O O O O O O Sn Sn O O Zn Zn Zn Zn O O O O O O Sn Sn O O Zn Zn Zn Zn O O O O O O Sn Sn O O Zn Zn Zn Zn O O O O O O Sn Sn O O Zn Zn Zn Zn O O O O O O Sn Sn O O Zn Zn Zn Zn O O O O O O Sn Sn O O Zn Zn Zn Zn O O O O O O Sn Sn O O Zn Zn Zn Zn O O O O O O Sn Sn O O In Zr N Zr In Zr N Zr In Zr N Zr In Zr N Zr In Zr N Zr In Zr N Zr In Zr N Zr In Zr N Zr In Zr N Zr In Zr N Zr In Zr N Zr In Zr N Zr In Zr N Zr In Zr N Zr In Zr N Zr In Zr N Zr In Zr N Zr In Zr N Zr In Zr N Zr In Zr N Zr In Zr N Zr In Zr N Zr", "substrate_atoms": 224, "positions_from_the_learned_potential_A": [[-4.49, 6.5, 7.04], [-1.5, 6.49, 7.04], [-5.98, 3.57, 7.23], [-2.99, 0.75, 7.23], [-4.53, 8.42, 6.8], [-4.45, 4.57, 6.8], [-1.46, 8.42, 6.8], [-1.54, 4.57, 6.8], [-2.99, 6.36, 8.35], [-5.98, 6.63, 8.35], [-2.99, 4.29, 8.19], [-5.98, 0.03, 8.19], [-2.99, 2.26, 8.38], [-5.99, 2.07, 8.38], [-1.5, 2.16, 9.89], [-4.49, 2.16, 9.89], [-2.99, 7.51, 9.93], [-5.98, 5.48, 9.93], [-1.6, 4.27, 9.84], [-1.39, 0.06, 9.84], [-4.38, 4.27, 9.84], [-4.59, 0.06, 9.84], [-5.99, 2.04, 11.32], [-2.99, 2.29, 11.32], [-5.98, 0.0, 11.4], [-2.99, 4.33, 11.4], [-5.98, 6.62, 11.5], [-2.99, 6.37, 11.5], [-4.49, 6.49, 12.96], [-1.5, 6.49, 12.96], [-5.98, 3.11, 12.96], [-2.99, 1.22, 12.96], [-4.59, 8.65, 12.96], [-4.39, 4.34, 12.96], [-1.4, 8.65, 12.96], [-1.59, 4.34, 12.96], [-2.99, 6.37, 14.41], [0.0, 6.62, 14.41], [-2.99, 4.33, 14.52], [-0.0, 0.0, 14.52], [-2.99, 2.29, 14.62], [0.0, 2.04, 14.62], [-1.5, 2.16, 16.08], [-4.49, 2.16, 16.08], [-2.99, 7.44, 16.08], [-5.98, 5.55, 16.08], [-1.59, 4.32, 16.08], [-1.4, 0.01, 16.08], [-4.39, 4.32, 16.08], [-4.59, 0.01, 16.08], [-5.98, 2.04, 17.53], [-2.99, 2.29, 17.53], [-5.98, 0.0, 17.64], [-2.99, 4.33, 17.64], [0.0, 6.62, 17.74], [-2.99, 6.37, 17.74], [-4.49, 6.49, 19.19], [-1.5, 6.49, 19.19], [0.0, 3.11, 19.19], [-2.99, 1.22, 19.19], [-4.59, 8.65, 19.19], [-4.39, 4.34, 19.19], [-1.4, 8.65, 19.19], [-1.59, 4.34, 19.19], [-2.99, 6.37, 20.65], [0.0, 6.62, 20.65], [-2.99, 4.33, 20.75], [-5.98, 0.0, 20.75], [-2.99, 2.29, 20.86], [-5.98, 2.04, 20.86], [-1.5, 2.16, 22.31], [-4.49, 2.16, 22.31], [-2.99, 7.44, 22.31], [-5.98, 5.55, 22.31], [-1.59, 4.32, 22.31], [-1.4, 0.01, 22.31], [-4.39, 4.32, 22.31], [-4.59, 0.01, 22.31], [-5.98, 2.04, 23.77], [-2.99, 2.29, 23.77], [-5.98, 0.0, 23.87], [-2.99, 4.33, 23.87], [-5.98, 6.62, 23.98], [-2.99, 6.37, 23.98], [-4.49, 6.5, 25.37], [-1.49, 6.5, 25.38], [-5.98, 3.09, 25.4], [-3.0, 1.22, 25.38], [-4.58, 8.65, 25.44], [-4.39, 4.33, 25.44], [-1.39, 8.65, 25.48], [-1.58, 4.35, 25.46], [-2.97, 6.35, 26.89], [-11.96, 6.65, 26.9], [-3.01, 4.3, 26.98], [-5.98, 8.63, 27.01], [-2.95, 2.27, 27.08], [-5.93, 2.05, 27.12], [-1.54, 2.16, 28.61], [-4.4, 2.02, 28.48], [-2.98, 7.76, 28.14], [-6.0, 5.49, 28.43], [-1.64, 4.3, 28.59], [-1.33, 0.05, 28.61], [-4.42, 4.23, 28.56], [-4.55, 0.07, 28.47], [-5.33, 2.17, 31.58], [-3.06, 2.24, 30.05], [-6.42, 7.48, 30.07], [-3.12, 4.34, 30.17], [-0.77, 5.99, 31.66], [-3.03, 8.3, 31.6], [-10.47, 6.5, 7.04], [-7.48, 6.49, 7.04], [-11.97, 3.57, 7.23], [-8.98, 0.75, 7.23], [-10.52, 8.42, 6.8], [-10.43, 4.57, 6.8], [-7.44, 8.42, 6.8], [-7.52, 4.57, 6.8], [-8.98, 6.36, 8.35], [-11.97, 6.63, 8.35], [-8.97, 4.29, 8.19], [-11.97, 0.03, 8.19], [-8.98, 2.26, 8.38], [-0.0, 2.07, 8.38], [-7.48, 2.16, 9.89], [-10.47, 2.16, 9.89], [-8.98, 7.51, 9.93], [-11.97, 5.48, 9.93], [-7.58, 4.27, 9.84], [-7.38, 0.06, 9.84], [-10.37, 4.27, 9.84], [-10.58, 0.06, 9.84], [-0.0, 2.04, 11.32], [-8.98, 2.29, 11.32], [0.0, 0.0, 11.4], [-8.98, 4.33, 11.4], [-11.97, 6.62, 11.5], [-8.98, 6.37, 11.5], [-10.47, 6.49, 12.96], [-7.48, 6.49, 12.96], [0.0, 3.11, 12.96], [-8.98, 1.22, 12.96], [-10.57, 8.65, 12.96], [-10.38, 4.34, 12.96], [-7.38, 8.65, 12.96], [-7.58, 4.34, 12.96], [-8.98, 6.37, 14.41], [-5.98, 6.62, 14.41], [-8.98, 4.33, 14.52], [-5.98, 0.0, 14.52], [-8.98, 2.29, 14.62], [-5.98, 2.04, 14.62], [-7.48, 2.16, 16.08], [-10.47, 2.16, 16.08], [-8.98, 7.44, 16.08], [-11.97, 5.55, 16.08], [-7.58, 4.32, 16.08], [-7.38, 0.01, 16.08], [-10.38, 4.32, 16.08], [-10.57, 0.01, 16.08], [0.0, 2.04, 17.53], [-8.98, 2.29, 17.53], [0.0, 0.0, 17.64], [-8.98, 4.33, 17.64], [-5.98, 6.62, 17.74], [-8.98, 6.37, 17.74], [-10.47, 6.49, 19.19], [-7.48, 6.49, 19.19], [-5.98, 3.11, 19.19], [-8.98, 1.22, 19.19], [-10.57, 8.65, 19.19], [-10.38, 4.34, 19.19], [-7.38, 8.65, 19.19], [-7.58, 4.34, 19.19], [-8.98, 6.37, 20.65], [-5.98, 6.62, 20.65], [-8.98, 4.33, 20.75], [0.0, 0.0, 20.75], [-8.98, 2.29, 20.86], [-11.97, 2.04, 20.86], [-7.48, 2.16, 22.31], [-10.47, 2.16, 22.31], [-8.98, 7.44, 22.31], [0.0, 5.55, 22.31], [-7.58, 4.32, 22.31], [-7.38, 0.01, 22.31], [-10.38, 4.32, 22.31], [-10.57, 0.01, 22.31], [-11.97, 2.04, 23.77], [-8.98, 2.29, 23.77], [0.0, 0.0, 23.87], [-8.98, 4.33, 23.87], [-11.97, 6.62, 23.98], [-8.98, 6.37, 23.98], [-10.46, 6.5, 25.38], [-7.48, 6.5, 25.39], [-0.0, 3.1, 25.39], [-8.97, 1.22, 25.39], [-10.57, 0.0, 25.46], [-10.39, 4.34, 25.45], [-7.37, 0.02, 25.45], [-7.58, 4.31, 25.45], [-8.98, 6.37, 26.85], [-5.98, 6.59, 26.8], [-8.96, 4.33, 26.99], [-11.93, 0.04, 27.0], [-9.08, 2.27, 27.11], [-0.06, 2.08, 27.14], [-7.51, 2.12, 28.32], [-10.59, 2.3, 28.51], [-8.98, 7.43, 28.51], [-0.01, 5.23, 28.14], [-7.56, 4.12, 28.54], [-7.44, 0.14, 28.52], [-10.36, 4.29, 28.56], [-10.54, 0.12, 28.62], [-11.86, 2.14, 30.23], [-8.47, 1.35, 31.59], [-11.88, 0.03, 30.21], [-8.8, 5.14, 30.08], [-5.78, 5.68, 31.6], [-9.6, 6.9, 31.73], [-9.54, 6.83, 45.04], [-10.98, 5.55, 42.55], [-9.16, 5.03, 41.33], [-9.53, 6.86, 40.07], [-10.95, 5.59, 37.61], [-9.54, 6.84, 35.22], [-9.16, 5.03, 33.97], [-10.94, 5.59, 32.63], [-11.72, 0.53, 45.04], [-1.18, 7.91, 42.55], [-11.34, 7.39, 41.33], [-11.7, 0.57, 40.07], [-1.15, 7.95, 37.61], [-11.72, 0.57, 35.1], [-11.34, 7.33, 33.94], [-1.23, 7.85, 32.66], [-10.63, 3.68, 45.04], [-0.1, 2.4, 42.55], [-10.25, 1.88, 41.33], [-10.61, 3.72, 40.07], [-0.06, 2.44, 37.61], [-10.65, 3.67, 35.14], [-10.24, 1.9, 33.87], [-0.09, 2.4, 32.38], [-3.01, 8.4, 45.04], [-4.45, 7.13, 42.55], [-2.63, 6.6, 41.33], [-3.0, 8.44, 40.07], [-4.42, 7.16, 37.61], [-3.02, 8.44, 35.13], [-2.62, 6.6, 33.93], [-4.47, 7.09, 32.56], [-1.92, 2.89, 45.04], [-3.36, 1.62, 42.55], [-1.54, 1.09, 41.33], [-1.91, 2.93, 40.07], [-3.33, 1.65, 37.61], [-1.93, 2.85, 35.08], [-1.58, 1.08, 33.79], [-3.35, 1.64, 32.23], [-0.84, 6.04, 45.04], [-2.27, 4.76, 42.55], [-0.46, 4.24, 41.33], [-0.82, 6.08, 40.07], [-2.24, 4.8, 37.61], [-0.82, 6.07, 35.22], [-0.45, 4.22, 33.94], [-2.16, 4.79, 32.75], [-6.28, 7.61, 45.04], [-7.71, 6.34, 42.55], [-5.9, 5.82, 41.33], [-6.26, 7.65, 40.07], [-7.68, 6.38, 37.61], [-6.27, 7.65, 35.17], [-5.91, 5.8, 34.12], [-7.64, 6.31, 32.68], [-5.19, 2.1, 45.04], [-6.62, 0.83, 42.55], [-4.81, 0.31, 41.33], [-5.17, 2.14, 40.07], [-6.59, 0.86, 37.61], [-5.16, 2.1, 35.14], [-4.78, 0.29, 33.83], [-6.62, 0.83, 32.57], [-4.1, 5.25, 45.04], [-5.54, 3.98, 42.55], [-3.72, 3.46, 41.33], [-4.09, 5.29, 40.07], [-5.51, 4.01, 37.61], [-4.08, 5.26, 35.16], [-3.75, 3.38, 33.87], [-5.54, 3.97, 32.66], [-8.45, 1.31, 45.04], [-9.89, 0.04, 42.55], [-8.07, 8.18, 41.33], [-8.44, 1.35, 40.07], [-9.86, 0.08, 37.61], [-8.44, 1.33, 35.2], [-8.08, 8.15, 33.93], [-9.78, 0.04, 32.68], [-7.36, 4.46, 45.04], [-8.8, 3.19, 42.55], [-6.98, 2.67, 41.33], [-7.35, 4.5, 40.07], [-8.77, 3.23, 37.61], [-7.37, 4.45, 35.18], [-7.03, 2.61, 33.89], [-8.82, 3.14, 32.63]], "relaxed_positions_A": [[-4.49, 6.5, 7.04], [-1.5, 6.49, 7.04], [-5.98, 3.57, 7.23], [-2.99, 0.75, 7.23], [-4.53, 8.42, 6.8], [-4.45, 4.57, 6.8], [-1.46, 8.42, 6.8], [-1.54, 4.57, 6.8], [-2.99, 6.36, 8.35], [-5.98, 6.63, 8.35], [-2.99, 4.29, 8.19], [-5.98, 0.03, 8.19], [-2.99, 2.26, 8.38], [-5.99, 2.07, 8.38], [-1.5, 2.16, 9.89], [-4.49, 2.16, 9.89], [-2.99, 7.51, 9.93], [-5.98, 5.48, 9.93], [-1.6, 4.27, 9.84], [-1.39, 0.06, 9.84], [-4.38, 4.27, 9.84], [-4.59, 0.06, 9.84], [-5.99, 2.04, 11.32], [-2.99, 2.29, 11.32], [-5.98, 0.0, 11.4], [-2.99, 4.33, 11.4], [-5.98, 6.62, 11.5], [-2.99, 6.37, 11.5], [-4.49, 6.49, 12.96], [-1.5, 6.49, 12.96], [-5.98, 3.11, 12.96], [-2.99, 1.22, 12.96], [-4.59, 8.65, 12.96], [-4.39, 4.34, 12.96], [-1.4, 8.65, 12.96], [-1.59, 4.34, 12.96], [-2.99, 6.37, 14.41], [0.0, 6.62, 14.41], [-2.99, 4.33, 14.52], [0.0, 0.0, 14.52], [-2.99, 2.29, 14.62], [0.0, 2.04, 14.62], [-1.5, 2.16, 16.08], [-4.49, 2.16, 16.08], [-2.99, 7.44, 16.08], [-5.98, 5.55, 16.08], [-1.59, 4.32, 16.08], [-1.4, 0.01, 16.08], [-4.39, 4.32, 16.08], [-4.59, 0.01, 16.08], [-5.98, 2.04, 17.53], [-2.99, 2.29, 17.53], [-5.98, 0.0, 17.64], [-2.99, 4.33, 17.64], [0.0, 6.62, 17.74], [-2.99, 6.37, 17.74], [-4.49, 6.49, 19.19], [-1.5, 6.49, 19.19], [0.0, 3.11, 19.19], [-2.99, 1.22, 19.19], [-4.59, 8.65, 19.19], [-4.39, 4.34, 19.19], [-1.4, 8.65, 19.19], [-1.59, 4.34, 19.19], [-2.99, 6.37, 20.65], [0.0, 6.62, 20.65], [-2.99, 4.33, 20.75], [-5.98, 0.0, 20.75], [-2.99, 2.29, 20.86], [-5.98, 2.04, 20.86], [-1.5, 2.16, 22.31], [-4.49, 2.16, 22.31], [-2.99, 7.44, 22.31], [-5.98, 5.55, 22.31], [-1.59, 4.32, 22.31], [-1.4, 0.01, 22.31], [-4.39, 4.32, 22.31], [-4.59, 0.01, 22.31], [-5.98, 2.04, 23.77], [-2.99, 2.29, 23.77], [-5.98, 0.0, 23.87], [-2.99, 4.33, 23.87], [-5.98, 6.62, 23.98], [-2.99, 6.37, 23.98], [-4.49, 6.48, 25.4], [-1.47, 6.49, 25.42], [-5.97, 3.11, 25.42], [-2.98, 1.22, 25.41], [-4.58, 8.66, 25.42], [-4.37, 4.32, 25.45], [-1.39, 8.66, 25.44], [-1.59, 4.34, 25.43], [-2.98, 6.33, 26.87], [-11.95, 6.67, 26.84], [-2.96, 4.28, 27.0], [-5.98, 8.64, 27.0], [-2.92, 2.25, 27.1], [-5.93, 2.05, 27.11], [-1.45, 2.1, 28.77], [-4.37, 2.03, 28.48], [-2.98, 7.76, 28.14], [-6.0, 5.46, 28.43], [-1.62, 4.33, 28.59], [-1.34, 0.02, 28.57], [-4.4, 4.23, 28.54], [-4.57, 0.05, 28.47], [-5.34, 2.31, 31.51], [-3.08, 2.25, 30.03], [-6.29, 7.55, 30.05], [-3.03, 4.35, 30.14], [-0.83, 6.08, 31.64], [-3.04, 8.42, 31.53], [-10.47, 6.5, 7.04], [-7.48, 6.49, 7.04], [-11.97, 3.57, 7.23], [-8.98, 0.75, 7.23], [-10.52, 8.42, 6.8], [-10.43, 4.57, 6.8], [-7.44, 8.42, 6.8], [-7.52, 4.57, 6.8], [-8.98, 6.36, 8.35], [-11.97, 6.63, 8.35], [-8.97, 4.29, 8.19], [-11.97, 0.03, 8.19], [-8.98, 2.26, 8.38], [-0.0, 2.07, 8.38], [-7.48, 2.16, 9.89], [-10.47, 2.16, 9.89], [-8.98, 7.51, 9.93], [-11.97, 5.48, 9.93], [-7.58, 4.27, 9.84], [-7.38, 0.06, 9.84], [-10.37, 4.27, 9.84], [-10.58, 0.06, 9.84], [-0.0, 2.04, 11.32], [-8.98, 2.29, 11.32], [0.0, 0.0, 11.4], [-8.98, 4.33, 11.4], [-11.97, 6.62, 11.5], [-8.98, 6.37, 11.5], [-10.47, 6.49, 12.96], [-7.48, 6.49, 12.96], [0.0, 3.11, 12.96], [-8.98, 1.22, 12.96], [-10.57, 8.65, 12.96], [-10.38, 4.34, 12.96], [-7.38, 8.65, 12.96], [-7.58, 4.34, 12.96], [-8.98, 6.37, 14.41], [-5.98, 6.62, 14.41], [-8.98, 4.33, 14.52], [-5.98, 0.0, 14.52], [-8.98, 2.29, 14.62], [-5.98, 2.04, 14.62], [-7.48, 2.16, 16.08], [-10.47, 2.16, 16.08], [-8.98, 7.44, 16.08], [-11.97, 5.55, 16.08], [-7.58, 4.32, 16.08], [-7.38, 0.01, 16.08], [-10.38, 4.32, 16.08], [-10.57, 0.01, 16.08], [0.0, 2.04, 17.53], [-8.98, 2.29, 17.53], [0.0, 0.0, 17.64], [-8.98, 4.33, 17.64], [-5.98, 6.62, 17.74], [-8.98, 6.37, 17.74], [-10.47, 6.49, 19.19], [-7.48, 6.49, 19.19], [-5.98, 3.11, 19.19], [-8.98, 1.22, 19.19], [-10.57, 8.65, 19.19], [-10.38, 4.34, 19.19], [-7.38, 8.65, 19.19], [-7.58, 4.34, 19.19], [-8.98, 6.37, 20.65], [-5.98, 6.62, 20.65], [-8.98, 4.33, 20.75], [0.0, 0.0, 20.75], [-8.98, 2.29, 20.86], [-11.97, 2.04, 20.86], [-7.48, 2.16, 22.31], [-10.47, 2.16, 22.31], [-8.98, 7.44, 22.31], [0.0, 5.55, 22.31], [-7.58, 4.32, 22.31], [-7.38, 0.01, 22.31], [-10.38, 4.32, 22.31], [-10.57, 0.01, 22.31], [-11.97, 2.04, 23.77], [-8.98, 2.29, 23.77], [0.0, 0.0, 23.87], [-8.98, 4.33, 23.87], [-11.97, 6.62, 23.98], [-8.98, 6.37, 23.98], [-10.48, 6.49, 25.42], [-7.48, 6.48, 25.4], [-0.0, 3.1, 25.44], [-8.98, 1.22, 25.41], [-10.57, 0.01, 25.42], [-10.38, 4.32, 25.42], [-7.37, 0.02, 25.43], [-7.59, 4.3, 25.44], [-8.97, 6.34, 26.83], [-5.98, 6.61, 26.79], [-9.01, 4.29, 27.0], [-11.93, 0.06, 26.99], [-9.08, 2.25, 27.11], [-0.06, 2.08, 27.15], [-7.51, 2.13, 28.32], [-10.65, 2.27, 28.64], [-8.98, 7.47, 28.45], [0.04, 5.53, 28.52], [-7.57, 4.13, 28.53], [-7.43, 0.15, 28.5], [-10.39, 4.26, 28.51], [-10.53, 0.13, 28.56], [-11.92, 2.31, 30.26], [-8.52, 1.46, 31.49], [-11.84, -0.87, 29.97], [-8.93, 5.19, 30.07], [-5.81, 5.85, 31.63], [-9.62, 6.97, 31.65], [-9.58, 6.92, 45.0], [-11.02, 5.65, 42.5], [-9.2, 5.12, 41.29], [-9.56, 6.96, 40.03], [-10.98, 5.68, 37.56], [-9.56, 6.96, 35.15], [-9.18, 5.15, 33.88], [-11.0, 5.68, 32.66], [-11.76, 0.62, 45.0], [-1.22, 8.01, 42.5], [-11.37, 7.49, 41.29], [-11.74, 0.66, 40.03], [-1.19, 8.04, 37.56], [-11.74, 0.7, 35.03], [-11.37, 7.46, 33.88], [-1.28, 7.93, 32.66], [-10.67, 3.77, 45.0], [-0.14, 2.5, 42.5], [-10.29, 1.98, 41.29], [-10.65, 3.81, 40.03], [-0.1, 2.53, 37.56], [-10.67, 3.77, 35.09], [-10.3, 1.99, 33.78], [-0.12, 2.47, 32.23], [-3.05, 8.49, 45.0], [-4.49, 7.22, 42.5], [-2.67, 6.7, 41.29], [-3.04, 8.53, 40.03], [-4.46, 7.26, 37.56], [-3.06, 8.56, 35.09], [-2.68, 6.73, 33.9], [-4.45, 7.23, 32.57], [-1.96, 2.98, 45.0], [-3.4, 1.71, 42.5], [-1.58, 1.19, 41.29], [-1.95, 3.02, 40.03], [-3.37, 1.75, 37.56], [-1.94, 2.97, 35.03], [-1.6, 1.22, 33.68], [-3.4, 1.73, 32.18], [-0.87, 6.13, 45.0], [-2.31, 4.86, 42.5], [-0.49, 4.34, 41.29], [-0.86, 6.17, 40.03], [-2.28, 4.9, 37.56], [-0.85, 6.18, 35.18], [-0.47, 4.3, 33.88], [-2.21, 4.88, 32.77], [-6.31, 7.71, 45.0], [-7.75, 6.43, 42.5], [-5.93, 5.91, 41.29], [-6.3, 7.75, 40.03], [-7.72, 6.47, 37.56], [-6.31, 7.77, 35.09], [-5.95, 5.88, 34.14], [-7.69, 6.42, 32.65], [-5.23, 2.2, 45.0], [-6.66, 0.92, 42.5], [-4.85, 0.4, 41.29], [-5.21, 2.24, 40.03], [-6.63, 0.96, 37.56], [-5.19, 2.21, 35.07], [-4.78, 0.43, 33.75], [-6.69, 0.97, 32.53], [-4.14, 5.35, 45.0], [-5.58, 4.07, 42.5], [-3.76, 3.55, 41.29], [-4.12, 5.38, 40.03], [-5.54, 4.11, 37.56], [-4.12, 5.37, 35.12], [-3.8, 3.47, 33.79], [-5.58, 4.07, 32.61], [-8.49, 1.41, 45.0], [-9.93, 0.14, 42.5], [-8.11, 8.27, 41.29], [-8.48, 1.45, 40.03], [-9.9, 0.17, 37.56], [-8.46, 1.45, 35.11], [-8.15, 8.28, 33.83], [-9.83, 0.15, 32.57], [-7.4, 4.56, 45.0], [-8.84, 3.28, 42.5], [-7.02, 2.76, 41.29], [-7.39, 4.6, 40.03], [-8.81, 3.32, 37.56], [-7.41, 4.56, 35.12], [-7.02, 2.76, 33.83], [-8.86, 3.26, 32.62]], "largest_force_eV_per_A": 0.034}, "notes_on_the_results": {"known_limit": "The crystals have begun to react or mix, which the values include, where atoms have lost at least half of their shortest bonds to their own crystal and are bonded to the other: 6 O of Zn₂SnO₄ (from Zn to Zr). Against measurements of liquid metals on crystals with a gap, this method's works of separation did worse than predicting no change. They are those of ideal, clean faces, and can be many times the measured ones, above all on diamond, SiC and nitrides. Our DFT code often warns that a k-mesh, which is shifted off Γ, lacks the crystal's symmetry. For 107 bulk crystals with that warning, the HSE06 gaps were within 0.1 eV of VASP's. Its effect on the slabs is untested.", "warnings": ["The Fermi level has reached r²SCAN's own conduction band, whose carriers hold it back, so the barriers are less sure. The edges are read just behind the relaxed atoms.", "A negative barrier's size isn't reliable, since the edges were corrected after the charge had settled, and the k-mesh misses the band's extremum. It means that there is little or no barrier, and that the other is about the gap.", "The joined cell has rearranged, moving an atom of O in Zn₂SnO₄ by 2.4 Å, and another search could end elsewhere."]}, "run_times": ["structure search with the learned potential PET-MAD and D3 (312 atoms): 1,349 s on 16 vCPUs (AMD EPYC).", "r²SCAN+rVV10 potentials and edges of a bulk crystal in our DFT code (14 atoms): 10 s on 16 vCPUs (AMD EPYC).", "HSE06 band edges of a bulk crystal in our DFT code (14 atoms): 15 s on 16 vCPUs (AMD EPYC).", "r²SCAN+rVV10 relaxation of a slab in our DFT code, 6 runs (88 to 312 atoms): 132 to 3,834 s each on 16 vCPUs (AMD EPYC, Intel Xeon).", "r²SCAN+rVV10 single point of a slab in our DFT code, 2 runs (312 atoms): 318 to 321 s each on 60 vCPUs (AMD EPYC).", "r²SCAN+rVV10 single point of a slab in our DFT code, 3 runs (88 to 224 atoms): 58 to 286 s each on 16 vCPUs (AMD EPYC)."]}